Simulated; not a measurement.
{"formula": "Hf3Au4Ge2", "space_group": "P-62m", "property": "orbital make-up of the electronic states", "method": {"name": "r²SCAN, with Löwdin's projections of the states", "program": "our DFT code", "known_error": "In our tests on 61 crystals, our DFT code and VASP agreed within 0.05 eV on a centre and 1 point on a share nine times in ten, but another choice of orbitals often changes a share by 10 to 60% of itself, and typically moves a centre by 0.1 eV, or by 0.3 for an early metal's d and 0.7 for a metal's p."}, "notes": ["Our DFT code projects the states on free atoms' orbitals, made orthogonal by Löwdin's method, and our own script averages over energy, so counts and shares are approximate.", "A shell's centre is the mean energy of the middle 80% of its filled states, over all its element's atoms, and its marks are the means around their 10% and 90% points. Its count includes its share of the bonds, so a formally empty shell has one too.", "Energies are from the Fermi level, and states are counted down to −12 eV, or −17 for Hf 5d, Ge 4s and Ge 4p. A shell may have gaps between its marks, so its centre is a mean and needn't be a level. Weight in a distant band can pull a mark far out, and the centre too.", "Densities of states are of both spins, and are converged to about 5%, except beside narrow peaks and in dips. Those at the Fermi level are averaged over about 0.1 eV, so beside a steep edge they take in its tail.", "The rest of the states lies in shells that aren't named, such as most elements' outer s, or in no orbital, as between the atoms. Most metals' empty p shells aren't projected on, so their neighbours' counts and shares take in part of that weight.", "These states are calculated without spin–orbit coupling, which would split Au 5d and Hf 5d."], "values": {"filled_shells": {"Hf 5d": {"electrons_per_atom": 3.1, "centre_eV": -3.03, "lower_mark_eV": -7.6, "upper_mark_eV": -0.5}, "Au 5d": {"electrons_per_atom": 9.5, "centre_eV": -5.63, "lower_mark_eV": -7.1, "upper_mark_eV": -3.5}, "Ge 4s": {"electrons_per_atom": 1.3, "centre_eV": -10.08, "lower_mark_eV": -11.5, "upper_mark_eV": -4.1}, "Ge 4p": {"electrons_per_atom": 3.3, "centre_eV": -4.18, "lower_mark_eV": -7.3, "upper_mark_eV": -1.4}}, "states_at_the_fermi_level_per_eV_per_atom": 0.26, "mean_states_per_eV_per_atom_in_ranges_from_the_fermi_level": {"−1.5 to 0 eV": 0.39, "−0.3 to 0 eV": 0.34, "0 to 0.3 eV": 0.32, "0 to 1.5 eV": 0.58}, "shares_at_the_fermi_level_percent": {"Hf 5d": 68, "Au 5d": 10, "Ge 4p": 8, "the rest": 14}, "states_at_the_fermi_level_per_eV_per_atom_of_its_element": {"Hf 5d": 0.53, "Au 5d": 0.058, "Ge 4s": 0.004, "Ge 4p": 0.095}}, "structure": {"cell": {"a": 7.029, "c": 3.836}, "sites": [["Hf", "3f", 0.4016, 0, 0], ["Au", "1a", 0, 0, 0], ["Au", "3g", 0.719, 0, 0.5], ["Ge", "2d", "1/3", "2/3", 0.5]], "relaxed_in": "r²SCAN", "starting_structure": "a guess, made by putting other elements into another crystal's structure, and relaxing or resizing it with learned potentials"}, "ground_state": {"method": "r²SCAN", "program": "our DFT code", "energy_above_hull_meV_per_atom": 72, "magnetic_order": "none"}, "notes_on_the_results": {"notes": ["Within 1.5 eV of the Fermi level the density of states, per eV and atom and averaged over about 0.1 eV, is highest (1.05) at +1.20 eV. It stays above half of that from +0.68 to +1.38 eV. Within 1.5 eV of the Fermi level it is lowest (0.25) at the upper end of that range."]}, "run_times": {"this_property": ["Our DFT code, r²SCAN single point with density of states (9 atoms, 324 k-points, 2,057-point k-mesh for the density of states): 19 s on 16 vCPUs (AMD EPYC)."]}}